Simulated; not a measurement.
{"reaction": "HCl + cyclo[CH2SiH2CH2SiH2] → CH3SiH2CH2SiH2Cl", "site": "cyclo[CH2SiH2CH2SiH2] stands for a carbosilane ring of two Si. The surface is a low-k SiOCH.", "what": "Exchange, which opens the ring. It breaks H–Cl and Si–C, and makes H–C and Si–Cl.", "about": "In area-selective deposition, unwanted growth often starts at a few sites or flaws of the surface that should stay bare. This is one first reaction at such a site, of a precursor, a fragment of one, an inhibitor, a co-reactant or a by-product. The second reactant is a small molecule that stands for one site of a surface, and its other groups only cap the bonds that would go on into the solid. It's free in the gas, so it lacks the solid's stiffness, crowding and neighbouring sites, and a cap that bends round and binds can set a value or a trend. Each molecule is taken as a monomer, though some dimerise, as many of Al's do. The entropies and rates are those of two free molecules, so they don't give a chance of sticking to a surface. The reaction was listed by rule, so the same pair may react faster in another way, and its molecules may never have been made. A complex may be held by a cap, and needn't be the lowest. Formulas show which atoms were joined at the start, and no multiple bonds.", "method": {"program": "PySCF 2.15.1, in Gaussian basis sets with density fitting. Elements beyond Kr have scalar-relativistic core potentials, and lighter ones no relativity.", "search": "The learned potential OrbMol-v2 searched each molecule's shapes, conformers and spins. It sought the path from random guesses with the bonds half made, and by drawing the free molecules together, and followed each saddle down on both sides. Isomers of one complex are taken to interconvert freely.", "structures": "The lowest few forms of each molecule and the lowest path's saddles were relaxed in ωB97X-D3(BJ), in def2-TZVP with def2-SVP on C and H. So were that path's intermediates, and the reactants' complex and the deepest one where the potential binds them by over 34 kJ/mol, in one whole spin. That functional also gave the harmonic vibrations (by finite differences), the dipoles, the Mayer bond orders and the Hirshfeld charges, whose free atoms are spherical, spin-restricted Hartree–Fock ones.", "energies": "Single points on those structures in def2-TZVPD, with no counterpoise correction. ωB97M-V is the main method, and each molecule has the spin that is lowest in it. Open shells are unrestricted, and so is a singlet saddle, pair's complex or molecule with a partly filled d shell, where ωB97X-D3(BJ) finds that lower. Those states were tested for stability only in that functional, from which the others start. The d⁰ molecules of Cr, Ru and Os were tested too, unless a doubt says otherwise, but are taken as open shells only where all four functionals prefer that by 8 kJ/mol or more, since exact exchange favours it. Other singlet molecules are restricted and untested. r²SCAN has no exact exchange, and usually puts barriers too low. Spin–orbit coupling is left out, but for the levels of free O, OH and halogen atoms, which are from separate first-order PBE0 runs in our DFT code.", "CCSD(T)": "On restricted Hartree–Fock orbitals with a frozen core, in def2-TZVPP, plus MP2's change on going to def2-QZVPP. It isn't extrapolated to a complete basis. Transition metals' outer s and p shells, and the d shells of Ga to Br and In to I, are correlated in these valence bases with no counterpoise correction, which overbinds their saddles and complexes (by up to 26 kJ/mol, or 39%, in a few tests in MP2).", "thermal_terms": "Ideal gases at 1 bar, of rigid rotors with unscaled harmonic vibrations, each in one conformer. The entropy of modes under about 100 cm⁻¹ is damped by Grimme's formula. All the methods share these terms.", "rates": "Transition-state theory from the free reactants over each saddle, with Eckart's tunnelling. That is in series with their meeting, as hard spheres 5 Å across, and with the products' parting, by detailed balance with such a meeting (or for a single product, with its falling apart at kT/h). They're forward rates, in the limit of high pressure, with any complex in a steady state. An error of 10 kJ/mol changes one eightfold at 300 °C. The shared entropies' error can be tenfold too, and isn't in the spread."}, "known_errors": ["Against measurements on small molecules, ωB97M-V missed three of our five marks. Its reaction enthalpies are off by 7 kJ/mol on average (8%) in 27 cases with no transition metal, which passed, and by 20 (24%) in 14 with one, which missed. Its 16 rates of abstraction are off threefold on average, which passed. Its 12 other rates are off twentyfold, and their changes between like cases by 106%, which missed. The worst are its only two of transition metals: Ti(NMe2)4 with NH3 is ten million times too slow, for no known reason, and Fe(CO)4 with H2, which changes spin, 20,000 times too fast. Its 20 activation energies are off by 7 kJ/mol (42%), which missed. In that order CCSD(T), which lacks that Ti case, is off by 6%, 16%, elevenfold, eightfold and 21%. Four more cases have no calculated rate. Nearly all the rates are of silanes and germanes, and none is of Mo, W, Ru, Rh or Ir, nor of an exchange between centres, a silylation, an addition to an oxo or a transfer of O.", "In 47 random cases with a rate, most of them small, a separate search from other random starts gave one over ten times higher in 1 (2%), by 300,000 times, and over ten times lower in 2.", "DFT refines only the potential's lowest saddle for a stage, unless that fails. ", "No site's model was checked against a measurement on a surface. So a small difference between two sites may be chance."], "molecules": {"HCl": {"spin": "singlet", "reacting_bonds": ["H–Cl 1.28 Å, order 0.99"], "dipole_D": 1.26, "symmetry_number": 1}, "cyclo[CH2SiH2CH2SiH2]": {"spin": "singlet", "reacting_bonds": ["Si–C 1.89 Å, order 1.03"], "charges_e": ["Si +0.34"], "dipole_D": 0.4, "symmetry_number": 2}, "CH3SiH2CH2SiH2Cl": {"spin": "singlet", "reacting_bonds": ["H–C 1.10 Å, order 0.93", "Si–Cl 2.06 Å, order 1.10"], "charges_e": ["Si +0.34"], "dipole_D": 1.85, "symmetry_number": 1}}, "the_parted_bond_in_the_product": "H–Cl 3.23 Å, order 0.00", "reaction_enthalpy_at_298_K_kJ_mol": {"ωB97M-V": -175.8, "PW6B95-D3(BJ)": -172.0, "PBE0-D3(BJ)": -174.3, "r²SCAN-D4": -178.0, "CCSD(T)": -174.3, "range": "6.0 kJ/mol, 3% of their mean size", "signs": "agree"}, "of_which_zero_point_kJ_mol": 16.8, "reaction_entropy_at_298_K_J_mol_K": -115.0, "ωB97M-V_reaction_free_energy_at_1_bar_kJ_mol": {"100 °C": -132.4, "200 °C": -120.2, "300 °C": -107.9, "400 °C": -95.6}, "paths": [{"whole_spin": "singlet", "tries": 192, "path": "The lowest found. A lower one may exist.", "stages": [{"saddle_between": "the reactants' complex and the product, by descents in DFT", "imaginary_mode_cm-1": "351i", "enthalpy_over_the_free_reactants_at_298_K_kJ_mol": {"ωB97M-V": 109.7, "PW6B95-D3(BJ)": 104.5, "PBE0-D3(BJ)": 95.0, "r²SCAN-D4": 92.7, "CCSD(T)": 120.3, "range": "27.6 kJ/mol, 26% of their mean size", "signs": "agree"}, "of_which_zero_point_kJ_mol": 5.8, "entropy_at_298_K_J_mol_K": -133.5, "parting": ["H–Cl 1.80 Å, order 0.30", "Si–C 2.12 Å, order 0.56"], "forming": ["H–C 1.23 Å, order 0.54", "Si–Cl 2.62 Å, order 0.47"], "other_bonds_between_the_two": ["H–Si 1.85 Å, order 0.17"], "charge_on_the_first_reactants_atoms_e": -0.3, "structure_Å": "Cl 0.00 0.00 0.00; H 0.11 1.55 0.91; C 0.16 2.65 1.46; H -0.48 2.23 2.25; H 1.20 2.69 1.81; Si -0.43 4.43 1.08; H -1.90 4.48 1.19; H 0.20 5.35 2.05; C 0.17 4.43 -0.67; H 1.21 4.80 -0.74; H -0.46 4.92 -1.42; Si 0.11 2.53 -0.66; H -1.24 2.20 -1.15; H 1.39 2.05 -1.21"}]}], "rates": {"°C": [100, 200, 300, 400], "log10_rate_constant_cm3_per_molecule_and_s": {"ωB97M-V": [-28.7, -25.3, -23.0, -21.4], "PW6B95-D3(BJ)": [-28.0, -24.7, -22.6, -21.0], "PBE0-D3(BJ)": [-26.7, -23.7, -21.7, -20.3], "r²SCAN-D4": [-26.3, -23.4, -21.5, -20.1], "CCSD(T)": [-30.2, -26.5, -24.0, -22.3], "range": [3.9, 3.1, 2.5, 2.2]}, "ωB97M-V_log10_chance_per_collision": [-19.3, -16.0, -13.8, -12.2], "ωB97M-V_limited_at_300_°C_by": "a saddle", "ωB97M-V_tunnelling_factor_at_the_highest_saddle": [1.1, 1.0, 1.0, 1.0]}, "run_times": ["search over shapes, conformers and spins, with the learned potential OrbMol-v2, 3 runs (2 to 14 atoms): 10 to 36 s each on 4 vCPUs (AMD EPYC).", "ωB97X-D3(BJ) relaxations and vibrations, and single points in four functionals, in PySCF, 2 runs (2 to 12 atoms): 8 to 348 s each on 4 vCPUs (AMD EPYC).", "ωB97X-D3(BJ) relaxations and vibrations, and single points in four functionals, in PySCF (14 atoms): 236 s on 8 vCPUs (AMD EPYC).", "search for a reaction's path, with the learned potential OrbMol-v2, 2 runs (14 atoms): 265 to 367 s each on 16 vCPUs (AMD EPYC).", "ωB97X-D3(BJ) saddle search and vibrations, and single points in four functionals, in PySCF (14 atoms): 706 s on 8 vCPUs (AMD EPYC).", "CCSD(T) in a triple-zeta basis, and MP2 in that and a quadruple-zeta one, in PySCF, 2 runs (14 atoms): 800 to 1,336 s each on 16 vCPUs (AMD EPYC).", "CCSD(T) in a triple-zeta basis, and MP2 in that and a quadruple-zeta one, in PySCF (2 atoms): 4 s on 4 vCPUs (AMD EPYC).", "CCSD(T) in a triple-zeta basis, and MP2 in that and a quadruple-zeta one, in PySCF (12 atoms): 430 s on 8 vCPUs (Intel Xeon)."]}